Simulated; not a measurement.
{"material": "Pa-3 ZnSe₂(100) on P4/nmm AcOBr(001)", "family": "junctions of semiconductors and insulators", "design": {"substrate": "AcOBr", "film": "ZnSe2", "fit": 1}, "method": "One abrupt interface between two stoichiometric slabs in vacuum, at 0 K, with the film strained to the substrate. Indices are on the axes of each space group's standard setting. Each crystal was relaxed beforehand in r²SCAN+rVV10 in VASP. The learned potential PET-MAD ranked its faces and endings, and with D3 chose the arrangement, and but for magnetic metals and some other magnets set the film's thinning and inner displacements and each slab's far face, which DFT holds as they are. r²SCAN+rVV10 in our DFT code (PAW, 480 eV, dipole correction) relaxed up to 6 Å on each side of the interface, and the same atoms of each slab alone, for up to three pairs of endings. The values are those of the pair with the highest work of separation less the cost of its two cuts, which is the potential's less what the bare slabs gain in DFT. Band edges are those of the unstrained bulk crystals in HSE06, plus any spin–orbit shift from r²SCAN in VASP, lined up by the atoms' potentials in each slab's middle, and followed to the interface along any field there.", "check_against_measurements": {"summary": "The valence offsets were compared with published measurements on 103 pairs, whatever face was measured, and the conduction offsets on 40, many of them derived from measured gaps. They were 0.91 and 0.93 eV off (root mean square). Half of the valence offsets were within 0.38 eV, but 19 missed by over 1 eV, and the worst by 3.9 eV. Sorted afterwards, those with a face that is said to be made neutral by a partly filled plane, or with a warning of a field, did no better than predicting no change, and those with a gap of over 6 eV were about 1.2 eV off. The work and the dipole are unchecked. About a fifth of the library was added after this comparison: most of its magnets, ordered alloys and semimetals, every crystal of over 24 atoms, and those with Pr, Nd or a noble gas.", "properties": {"valence offset": {"bar": "missed, with a mean error in a change of 0.92 eV, against a bar of 0.35 and 1.76 for predicting no change", "least_change_taken_as_resolved": "0.95 eV"}, "conduction offset": {"bar": "missed, with a mean error in a change of 0.70 eV, against a bar of 0.35 and 1.42 for predicting no change", "least_change_taken_as_resolved": "0.95 eV"}}}, "warnings": ["Nothing tests how far the two crystals would react in time, or whether this interface could be grown. Other faces, endings or oxygen contents can give very different values."], "substrate": {"formula": "AcOBr", "space_group": "P4/nmm", "lattice_lengths_A": [4.295, 4.295, 7.497], "face": "(001)", "cells_in_the_ending": 1, "outer_planes_before_relaxing": "Br, Ac at 1.5 Å, O₂ at 2.7 Å", "on_the_relaxed_bare_face": "each element's outermost atom lies at a depth of 0.0 Å for Br, 1.6 Å for Ac and 2.8 Å for O", "hse06_gap_eV": 5.18, "r2scan_rvv10_gap_without_spin_orbit_coupling_eV": 4.58, "spin_orbit_coupling_included": true, "bare_ionisation_energy_eV": 7.48, "bare_electron_affinity_eV": 2.3}, "film": {"formula": "ZnSe2", "space_group": "Pa-3", "lattice_lengths_A": [6.28, 6.28, 6.28], "face": "(100)", "cells_in_the_ending": 1, "outer_planes_before_relaxing": "Se₂, Zn₂ at 0.7 Å, Se₂ at 1.4 Å", "on_the_relaxed_bare_face": "each element's outermost atom lies at a depth of 0.0 Å for Se and 1.1 Å for Zn", "note": "The lattice lengths are the unstrained crystal's, and the bare levels the strained film's.", "hse06_gap_eV": 1.65, "r2scan_rvv10_gap_without_spin_orbit_coupling_eV": 1.12, "spin_orbit_coupling_included": true, "bare_ionisation_energy_eV": 5.22, "bare_electron_affinity_eV": 3.57}, "fit": "1 cell of ZnSe₂(100) on 2 of AcOBr(001), with [001] along [110], in 36.9 Å² and 84 atoms; the film is strained by −3.3% and −3.3% in the plane and +3.8% along its normal", "values": {"valence_offset_eV": 2.07, "conduction_offset_eV": -1.46, "work_of_separation_J_per_m2": 0.46, "shortest_distance_across_A": 3.14, "interface_dipole_eV": -0.19, "alignment": "straddling (type I), with the lower conduction edge in ZnSe₂ and the higher valence edge in ZnSe₂"}, "standard_errors": {}, "definitions": {"valence_offset_eV": "The film's valence edge less the substrate's.", "conduction_offset_eV": "The film's conduction edge less the substrate's.", "work_of_separation_J_per_m2": "The energy to part the interface into two relaxed slabs, with the film still strained.", "shortest_distance_across_A": "The shortest distance between an atom of the substrate and one of the film.", "interface_dipole_eV": "How far joining raises the film's levels against the substrate's, from where a common vacuum level puts them."}, "search": ["the learned potential PET-MAD, with D3's dispersion, relaxed 32 placings, and has a work of separation of 0.67 J/m² for this one", "AcOBr ends, before relaxing and in one cell of its face, in Br, Ac at 1.5 Å, O₂ at 2.7 Å", "ZnSe₂ ends, before relaxing and in one cell of its face, in Se₂, Zn₂ at 0.7 Å, Se₂ at 1.4 Å"], "other_endings": [], "bonding": "shortest distance across 3.14 Å (Zn–Br, the film's atom first); contacts within 1.17 times their covalent radii and 0.7 Å of both atoms' shortest: Se–Ac 5.4 per nm² at 3.67 Å", "structure": {"cell_A": [[4.295, 4.295, 0.0], [-4.295, 4.295, 0.0], [0.0, 0.0, 60.48]], "symbols": "Br Ac O O Ac Br Br Ac O O Ac Br Br Ac O O Ac Br Br Ac O O Ac Br Br Ac O O Ac Br Br Ac O O Ac Br Se Se Zn Zn Se Se Se Se Zn Zn Se Se Se Se Zn Zn Se Se Se Se Zn Zn Se Se Se Se Zn Zn Se Se Se Se Zn Zn Se Se Se Se Zn Zn Se Se Se Se Zn Zn Se Se", "substrate_atoms": 36, "positions_from_the_learned_potential_A": [[-2.15, 4.3, 6.84], [0.0, 2.15, 8.39], [-4.29, 4.3, 9.62], [-2.14, 6.45, 9.62], [-2.14, 4.3, 10.86], [0.0, 2.15, 12.32], [-2.15, 4.29, 14.35], [0.0, 2.15, 15.84], [0.0, 0.0, 17.08], [2.15, 2.15, 17.08], [-2.15, 4.29, 18.33], [0.0, 2.15, 19.82], [-2.15, 4.29, 21.84], [-0.0, 2.15, 23.38], [-4.29, 4.3, 24.59], [-2.14, 6.44, 24.59], [-2.15, 4.3, 25.84], [-0.1, 2.26, 27.24], [2.14, 4.3, 6.84], [0.0, 6.45, 8.39], [0.01, 4.3, 9.62], [-2.14, 2.15, 9.62], [2.15, 4.3, 10.86], [0.0, 6.44, 12.32], [2.15, 4.29, 14.35], [0.0, 6.44, 15.84], [0.0, 4.29, 17.08], [-2.15, 2.15, 17.08], [2.15, 4.29, 18.33], [0.0, 6.44, 19.82], [2.15, 4.29, 21.84], [0.0, 6.44, 23.37], [0.01, 4.3, 24.55], [-2.14, 2.15, 24.55], [2.16, 4.29, 25.84], [0.12, 6.34, 27.24], [0.56, 6.07, 53.64], [-0.36, 2.7, 53.64], [1.57, 3.99, 52.62], [-2.44, 3.71, 52.63], [-1.38, 6.03, 52.28], [-0.4, 0.76, 52.28], [-2.58, 2.87, 50.26], [0.73, 3.85, 50.26], [-0.41, 1.6, 49.78], [-0.54, 6.03, 49.79], [-2.59, 4.8, 48.91], [2.65, 3.84, 48.91], [0.49, 6.0, 47.09], [-0.45, 2.64, 47.09], [1.7, 3.84, 46.38], [-2.59, 3.84, 46.38], [-1.39, 5.98, 45.67], [-0.44, 0.75, 45.67], [-2.59, 2.9, 43.83], [0.76, 3.84, 43.83], [-0.45, 1.7, 43.12], [-0.45, 5.99, 43.12], [-2.6, 4.78, 42.41], [2.64, 3.85, 42.41], [0.49, 6.0, 40.57], [-0.45, 2.64, 40.57], [1.7, 3.84, 39.86], [-2.59, 3.84, 39.86], [-1.39, 5.98, 39.15], [-0.44, 0.75, 39.15], [-2.59, 2.9, 37.31], [0.76, 3.84, 37.31], [-0.45, 1.7, 36.6], [-0.45, 5.99, 36.6], [-2.6, 4.78, 35.89], [2.64, 3.85, 35.9], [0.5, 6.0, 34.07], [-0.44, 2.65, 34.07], [1.66, 3.87, 33.33], [-2.57, 3.8, 33.33], [-1.41, 6.01, 32.71], [-0.43, 0.73, 32.71], [-2.55, 2.9, 30.75], [0.76, 3.88, 30.75], [-0.33, 1.6, 30.35], [-0.54, 6.1, 30.35], [-2.52, 4.8, 29.37], [2.66, 3.92, 29.37]], "relaxed_positions_A": [[-2.15, 4.3, 6.84], [0.0, 2.15, 8.39], [-4.29, 4.3, 9.62], [-2.14, 6.45, 9.62], [-2.14, 4.3, 10.86], [0.0, 2.15, 12.32], [-2.15, 4.29, 14.35], [0.0, 2.15, 15.84], [0.0, 0.0, 17.08], [2.15, 2.15, 17.08], [-2.15, 4.29, 18.33], [0.0, 2.15, 19.82], [-2.15, 4.29, 21.84], [-0.0, 2.15, 23.32], [-4.29, 4.3, 24.58], [-2.15, 6.44, 24.58], [-2.15, 4.3, 25.81], [-0.09, 2.25, 27.31], [2.14, 4.3, 6.84], [0.0, 6.45, 8.39], [0.01, 4.3, 9.62], [-2.14, 2.15, 9.62], [2.15, 4.3, 10.86], [0.0, 6.44, 12.32], [2.15, 4.29, 14.35], [0.0, 6.44, 15.84], [0.0, 4.29, 17.08], [-2.15, 2.15, 17.08], [2.15, 4.29, 18.33], [0.0, 6.44, 19.82], [2.15, 4.29, 21.84], [0.0, 6.44, 23.32], [0.0, 4.3, 24.56], [-2.15, 2.15, 24.56], [2.15, 4.29, 25.81], [0.11, 6.35, 27.31], [0.56, 6.08, 53.73], [-0.35, 2.7, 53.73], [1.57, 4.0, 52.71], [-2.44, 3.71, 52.72], [-1.38, 6.03, 52.37], [-0.4, 0.77, 52.37], [-2.58, 2.87, 50.35], [0.73, 3.85, 50.35], [-0.4, 1.61, 49.87], [-0.54, 6.03, 49.88], [-2.59, 4.8, 49.0], [2.66, 3.85, 49.0], [0.49, 6.0, 47.18], [-0.45, 2.64, 47.18], [1.7, 3.85, 46.47], [-2.59, 3.84, 46.47], [-1.39, 5.99, 45.76], [-0.44, 0.75, 45.76], [-2.59, 2.9, 43.92], [0.76, 3.84, 43.92], [-0.45, 1.7, 43.21], [-0.45, 5.99, 43.21], [-2.6, 4.79, 42.5], [2.64, 3.85, 42.5], [0.49, 6.0, 40.66], [-0.45, 2.64, 40.66], [1.7, 3.85, 39.95], [-2.59, 3.84, 39.95], [-1.39, 5.99, 39.24], [-0.44, 0.75, 39.24], [-2.59, 2.9, 37.4], [0.76, 3.84, 37.4], [-0.45, 1.7, 36.69], [-0.45, 5.99, 36.69], [-2.6, 4.79, 35.98], [2.64, 3.85, 35.99], [0.5, 6.0, 34.14], [-0.44, 2.65, 34.14], [1.64, 3.88, 33.33], [-2.56, 3.78, 33.33], [-1.41, 6.01, 32.77], [-0.44, 0.73, 32.77], [-2.56, 2.9, 30.82], [0.76, 3.88, 30.82], [-0.32, 1.6, 30.36], [-0.55, 6.12, 30.37], [-2.5, 4.8, 29.43], [2.65, 3.94, 29.43]], "largest_force_eV_per_A": 0.068}, "run_times": ["structure search with the learned potential PET-MAD and D3 (84 atoms): 123 s on 16 vCPUs (AMD EPYC).", "r²SCAN+rVV10 potentials and edges of a bulk crystal in our DFT code (6 atoms): 6 s on 16 vCPUs (AMD EPYC).", "HSE06 band edges of a bulk crystal in our DFT code (6 atoms): 75 s on 16 vCPUs (AMD EPYC).", "r²SCAN+rVV10 potentials and edges of a bulk crystal in our DFT code (12 atoms): 4 s on 16 vCPUs (AMD EPYC).", "HSE06 band edges of a bulk crystal in our DFT code (12 atoms): 35 s on 16 vCPUs (Intel Xeon).", "r²SCAN+rVV10 relaxation of a slab in our DFT code, 2 runs (36 to 84 atoms): 197 to 2,570 s each on 16 vCPUs (Intel Xeon).", "r²SCAN+rVV10 single point of a slab in our DFT code, 2 runs (36 to 84 atoms): 68 to 303 s each on 16 vCPUs (AMD EPYC, Intel Xeon).", "r²SCAN+rVV10 relaxation of a slab in our DFT code (48 atoms): 155 s on 16 vCPUs (Intel Xeon).", "r²SCAN+rVV10 single point of a slab in our DFT code (48 atoms): 55 s on 16 vCPUs (Intel Xeon)."]}